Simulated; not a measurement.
{"reaction": "Pt(CH3)2(CO)2 + HCOOH → Pt(HCOO)(CH3)(CO)2 + CH4", "what": "Protolysis in the gas: the HCOO of HCOOH takes the place of CH3 on Pt, and that leaves with its H.", "abbreviations": {"HCOO": "formate"}, "about": "One reaction of two uncharged molecules in the gas. The first is a precursor for atomic layer or chemical vapour deposition, a fragment of one or the product of its earlier exchanges, and the other a co-reactant, etchant, by-product or radical that it may meet. Such reactions run where doses overlap, and are only analogues of those on a surface. The reaction was listed by rule, so the same pair may react faster in another way, and its molecules may never have been made. Each is taken as a monomer, though some, such as BH3 and many of Al's, dimerise. Formulas show which atoms are joined, and no multiple bonds.", "method": {"program": "PySCF 2.15.1, in Gaussian basis sets with density fitting. Elements beyond Kr have scalar-relativistic core potentials, and lighter ones no relativity.", "search": "The learned potential OrbMol-v2 searched each molecule's shapes, conformers and spins. It sought the path from random guesses with the bonds half made, and by drawing the free molecules together, and followed each saddle down on both sides. Isomers of one complex are taken to interconvert freely.", "structures": "The lowest few forms of each molecule and the lowest path's saddles were relaxed in ωB97X-D3(BJ), in def2-TZVP with def2-SVP on C and H. So were that path's intermediates, and the reactants' complex and the deepest one where the potential binds them by over 34 kJ/mol, in one whole spin. That functional also gave the harmonic vibrations (by finite differences), the dipoles, the Mayer bond orders and the Hirshfeld charges, whose free atoms are spherical, spin-restricted Hartree–Fock ones.", "energies": "Single points on those structures in def2-TZVPD, with no counterpoise correction. ωB97M-V is the main method, and each molecule has the spin that is lowest in it. Open shells are unrestricted, and so is a singlet saddle, pair's complex or molecule with a partly filled d shell, where ωB97X-D3(BJ) finds that lower. Those states were tested for stability only in that functional, from which the others start. The d⁰ molecules of Cr, Ru and Os were tested too, unless a doubt says otherwise, but are taken as open shells only where all four functionals prefer that by 8 kJ/mol or more, since exact exchange favours it. Other singlet molecules are restricted and untested. r²SCAN has no exact exchange, and usually puts barriers too low. Spin–orbit coupling is left out, but for the levels of free O, OH and halogen atoms, which are from separate first-order PBE0 runs in our DFT code.", "CCSD(T)": "On restricted Hartree–Fock orbitals with a frozen core, in def2-TZVPP, plus MP2's change on going to def2-QZVPP. It isn't extrapolated to a complete basis. Transition metals' outer s and p shells, and the d shells of Ga to Br and In to I, are correlated in these valence bases with no counterpoise correction, which overbinds their saddles and complexes (by up to 26 kJ/mol, or 39%, in a few tests in MP2).", "thermal_terms": "Ideal gases at 1 bar, of rigid rotors with unscaled harmonic vibrations, each in one conformer. The entropy of modes under about 100 cm⁻¹ is damped by Grimme's formula. All the methods share these terms.", "rates": "Transition-state theory from the free reactants over each saddle, with Eckart's tunnelling. That is in series with their meeting, as hard spheres 5 Å across, and with the products' parting, by detailed balance with such a meeting (or for a single product, with its falling apart at kT/h). They're forward rates, in the limit of high pressure, with any complex in a steady state. An error of 10 kJ/mol changes one eightfold at 300 °C. The shared entropies' error can be tenfold too, and isn't in the spread."}, "known_errors": ["Against measurements on small molecules, ωB97M-V missed three of our five marks. Its reaction enthalpies are off by 7 kJ/mol on average (8%) in 27 cases with no transition metal, which passed, and by 20 (24%) in 14 with one, which missed. Its 16 rates of abstraction are off threefold on average, which passed. Its 12 other rates are off twentyfold, and their changes between like cases by 106%, which missed. The worst are its only two of transition metals: Ti(NMe2)4 with NH3 is ten million times too slow, for no known reason, and Fe(CO)4 with H2, which changes spin, 20,000 times too fast. Its 20 activation energies are off by 7 kJ/mol (42%), which missed. In that order CCSD(T), which lacks that Ti case, is off by 6%, 16%, elevenfold, eightfold and 21%. Four more cases have no calculated rate. Nearly all the rates are of silanes and germanes, and none is of Mo, W, Ru, Rh or Ir, nor of an exchange between centres, a silylation, an addition to an oxo or a transfer of O.", "In 47 random cases with a rate, most of them small, a separate search from other random starts gave one over ten times higher in 1 (2%), by 300,000 times, and over ten times lower in 2.", "DFT refines only the potential's lowest saddle for a stage, unless that fails. "], "molecules": {"Pt(CH3)2(CO)2": {"spin": "singlet", "reacting_bonds": ["Pt–C 2.09 Å, order 0.88"], "charges_e": ["Pt +0.27"], "dipole_D": 1.46, "symmetry_number": 2}, "HCOOH": {"spin": "singlet", "reacting_bonds": ["H–O 0.97 Å, order 0.95"], "dipole_D": 1.52, "symmetry_number": 1}, "Pt(HCOO)(CH3)(CO)2": {"spin": "singlet", "reacting_bonds": ["Pt–O 2.02 Å, order 0.54; summed over that group's 2 donor atoms, 0.57"], "charges_e": ["Pt +0.35"], "dipole_D": 2.38, "symmetry_number": 1}, "CH4": {"spin": "singlet", "reacting_bonds": ["H–C 1.10 Å, order 1.00"], "dipole_D": 0.0, "symmetry_number": 12}}, "reaction_enthalpy_at_298_K_kJ_mol": {"ωB97M-V": -62.0, "PW6B95-D3(BJ)": -66.5, "PBE0-D3(BJ)": -60.4, "r²SCAN-D4": -74.3, "CCSD(T)": -59.9, "range": "14.4 kJ/mol, 22% of their mean size", "signs": "agree"}, "of_which_zero_point_kJ_mol": -3.2, "reaction_entropy_at_298_K_J_mol_K": -39.1, "ωB97M-V_reaction_free_energy_at_1_bar_kJ_mol": {"100 °C": -47.4, "200 °C": -43.5, "300 °C": -39.7, "400 °C": -35.8}, "paths": [{"whole_spin": "singlet", "tries": 192, "path": "The lowest found. A lower one may exist.", "stages": [{"saddle_between": "the reactants' complex and the products' complex, by descents on the potential, whose saddle is like this one", "imaginary_mode_cm-1": "686i", "enthalpy_over_the_free_reactants_at_298_K_kJ_mol": {"ωB97M-V": 107.5, "PW6B95-D3(BJ)": 108.9, "PBE0-D3(BJ)": 101.6, "r²SCAN-D4": 90.6, "CCSD(T)": 113.5, "range": "22.9 kJ/mol, 22% of their mean size", "signs": "agree"}, "of_which_zero_point_kJ_mol": -9.0, "entropy_at_298_K_J_mol_K": -170.8, "parting": ["Pt–C 2.27 Å, order 0.46", "H–O 1.49 Å, order 0.25"], "forming": ["Pt–O 2.89 Å, order 0.06; summed over that group's 2 donor atoms, 0.11", "H–C 1.26 Å, order 0.57"], "other_bonds_between_the_two": ["Pt–H 1.96 Å, order 0.14"], "charge_on_the_first_reactants_atoms_e": 0.4, "structure_Å": "Pt 0.00 0.00 0.00; C -0.94 0.30 -2.05; H -2.03 0.30 -2.21; H -0.66 1.32 -1.74; H -0.40 0.09 -2.98; C 1.79 -0.24 -1.01; H 1.89 0.59 -1.74; H 1.70 -1.19 -1.55; H 2.70 -0.26 -0.40; C 1.00 0.03 1.57; O 1.64 0.04 2.51; C -1.84 0.18 0.87; O -2.78 0.49 1.41; O -2.44 -1.95 0.24; C -1.90 -2.67 -0.62; H -2.26 -3.72 -0.72; O -0.96 -2.33 -1.41; H -0.85 -0.85 -1.55"}]}], "rates": {"°C": [100, 200, 300, 400], "log10_rate_constant_cm3_per_molecule_and_s": {"ωB97M-V": [-30.3, -27.0, -24.8, -23.3], "PW6B95-D3(BJ)": [-30.5, -27.2, -25.0, -23.4], "PBE0-D3(BJ)": [-29.5, -26.3, -24.3, -22.8], "r²SCAN-D4": [-27.9, -25.1, -23.3, -21.9], "CCSD(T)": [-31.1, -27.7, -25.4, -23.7], "range": [3.2, 2.6, 2.1, 1.8]}, "ωB97M-V_log10_chance_per_collision": [-20.8, -17.6, -15.5, -13.9], "ωB97M-V_limited_at_300_°C_by": "a saddle", "ωB97M-V_tunnelling_factor_at_the_highest_saddle": [1.4, 1.2, 1.1, 1.1]}, "run_times": ["search over shapes, conformers and spins, with the learned potential OrbMol-v2, 4 runs (5 to 13 atoms): 9 to 107 s each on 4 vCPUs (AMD EPYC, Intel Xeon).", "ωB97X-D3(BJ) relaxations and vibrations, and single points in four functionals, in PySCF, 2 runs (13 atoms): 477 to 1,265 s each on 8 vCPUs (AMD EPYC, Intel Xeon).", "ωB97X-D3(BJ) relaxations and vibrations, and single points in four functionals, in PySCF, 2 runs (5 atoms): 15 to 63 s each on 4 vCPUs (AMD EPYC).", "search for a reaction's path, with the learned potential OrbMol-v2, 3 runs (18 atoms): 621 to 754 s each on 16 vCPUs (AMD EPYC).", "ωB97X-D3(BJ) saddle search and vibrations, and single points in four functionals, in PySCF (18 atoms): 1,746 s on 8 vCPUs (AMD EPYC).", "CCSD(T) in a triple-zeta basis, and MP2 in that and a quadruple-zeta one, in PySCF, 2 runs (13 to 18 atoms): 1,867 to 5,050 s each on 32 vCPUs (AMD EPYC).", "CCSD(T) in a triple-zeta basis, and MP2 in that and a quadruple-zeta one, in PySCF (13 atoms): 2,012 s on 16 vCPUs (Intel Xeon).", "CCSD(T) in a triple-zeta basis, and MP2 in that and a quadruple-zeta one, in PySCF, 2 runs (5 atoms): 7 to 26 s each on 4 vCPUs (AMD EPYC)."]}